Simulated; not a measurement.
{"series": "On bare anatase TiO₂(101), MF₄ hands one F to one Ti atom, while the rest of it bonds to an O atom", "what_changes": "the central atom M", "about": "These values are gathered from the members' own records, and the series may have further members that aren't given here. A pair of members is compared in the methods that have both. The methods disagree on it if two put it in opposite orders, each by more than any stated margin, and it's otherwise too close to tell if one is within that margin. Signs are counted likewise. A percentage is null where the mean size is within the margin. Agreement between methods doesn't show that they're right.", "quantities": [{"quantity": "the adsorption energy, in eV", "methods_and_checks": ["A model of a step in thermal atomic layer etching. Materials and reagents are varied systematically, so this pair needn't be a known or workable etch. A star marks what is bound to the surface. Each gas is the one written molecule, though some would condense or form dimers, as those of Al and Ga do strongly. Plane-wave PAW DFT on slabs in the DFT code, with no zero-point terms. A learned potential proposed the structures, r²SCAN+rVV10 converged them, and any other method is a single point on those. This sort of step hasn't been checked against measurements on surfaces. RPBE has no dispersion term, so can put a state that dispersion binds, as it does a large adsorbed molecule, far too high. The methods' agreement is therefore also counted without it. A search with twice the effort and another seed led DFT to a highest saddle or a product over 0.1 eV lower in 8 of 28 repeated cases (by up to 1.19 eV), and to another sort of outcome in 3. On bare oxides alone, it found a lower one in 4 of 7. Products in which the halogen has also taken the site of one of the surface's O weren't sought, so the series leave out the few that turned up. "], "members": [{"member": "C", "note": "O* + CF₄ → O–CF₃* + F*.", "r²SCAN+rVV10": -0.32, "HSE06-D3(BJ)": -0.22, "rev-vdW-DF2": -0.19, "RPBE": 0.18, "ωB97M-V": -0.3}, {"member": "S", "note": "O* + SF₄ → O–SF₃* + F*. A ligand has all but passed to the surface. Its own record lists a doubt.", "r²SCAN+rVV10": -1.11, "HSE06-D3(BJ)": -0.95, "rev-vdW-DF2": -0.9, "RPBE": 0.03, "ωB97M-V": -1.02}], "agreement": {"margin": 0.03, "all methods but RPBE": {"on_each_member's_sign": {"agree": 2, "disagree": 0}, "on_each_pair's_order": {"agree": 1, "disagree": 0}}, "all methods": {"on_each_member's_sign": {"agree": 0, "disagree": 1, "too_close_to_tell": 1}, "on_each_pair's_order": {"agree": 1, "disagree": 0}}, "HSE06-D3(BJ) against r²SCAN+rVV10": {"on_each_member's_sign": {"agree": 2, "disagree": 0}, "on_each_pair's_order": {"agree": 1, "disagree": 0}, "mean_difference": 0.13, "mean_absolute_difference_as_percent_of_the_mean_size": 18.2, "mean_absolute_difference_in_changes_between_members_as_percent_of_their_mean_size": 7.6}, "rev-vdW-DF2 against r²SCAN+rVV10": {"on_each_member's_sign": {"agree": 2, "disagree": 0}, "on_each_pair's_order": {"agree": 1, "disagree": 0}, "mean_difference": 0.17, "mean_absolute_difference_as_percent_of_the_mean_size": 23.8, "mean_absolute_difference_in_changes_between_members_as_percent_of_their_mean_size": 10.1}, "ωB97M-V against r²SCAN+rVV10": {"on_each_member's_sign": {"agree": 2, "disagree": 0}, "on_each_pair's_order": {"agree": 1, "disagree": 0}, "mean_difference": 0.055, "mean_absolute_difference_as_percent_of_the_mean_size": 7.7, "mean_absolute_difference_in_changes_between_members_as_percent_of_their_mean_size": 8.9}, "RPBE against r²SCAN+rVV10": {"on_each_member's_sign": {"agree": 0, "disagree": 1, "too_close_to_tell": 1}, "on_each_pair's_order": {"agree": 1, "disagree": 0}, "mean_difference": 0.82, "mean_absolute_difference_as_percent_of_the_mean_size": 114.7, "mean_absolute_difference_in_changes_between_members_as_percent_of_their_mean_size": 81.0}}}, {"quantity": "the reaction energy, in eV", "methods_and_checks": ["A model of a step in thermal atomic layer etching. Materials and reagents are varied systematically, so this pair needn't be a known or workable etch. A star marks what is bound to the surface. Each gas is the one written molecule, though some would condense or form dimers, as those of Al and Ga do strongly. Plane-wave PAW DFT on slabs in the DFT code, with no zero-point terms. A learned potential proposed the structures, r²SCAN+rVV10 converged them, and any other method is a single point on those. This sort of step hasn't been checked against measurements on surfaces. RPBE has no dispersion term, so can put a state that dispersion binds, as it does a large adsorbed molecule, far too high. The methods' agreement is therefore also counted without it. A search with twice the effort and another seed led DFT to a highest saddle or a product over 0.1 eV lower in 8 of 28 repeated cases (by up to 1.19 eV), and to another sort of outcome in 3. On bare oxides alone, it found a lower one in 4 of 7. Products in which the halogen has also taken the site of one of the surface's O weren't sought, so the series leave out the few that turned up. "], "members": [{"member": "C", "note": "O* + CF₄ → O–CF₃* + F*.", "r²SCAN+rVV10": -1.36, "HSE06-D3(BJ)": -1.2, "rev-vdW-DF2": -1.13, "RPBE": -0.41, "ωB97M-V": -1.35}, {"member": "S", "note": "O* + SF₄ → O–SF₃* + F*. It's to the lowest product that was found, and not the path's own. In that product the ligand is mainly on another metal atom than the reacting one. Its own record lists a doubt.", "r²SCAN+rVV10": -1.7, "HSE06-D3(BJ)": -1.47, "rev-vdW-DF2": -1.45, "RPBE": -0.65, "ωB97M-V": -1.59}], "agreement": {"margin": 0.03, "all methods but RPBE": {"on_each_member's_sign": {"agree": 2, "disagree": 0}, "on_each_pair's_order": {"agree": 1, "disagree": 0}}, "all methods": {"on_each_member's_sign": {"agree": 2, "disagree": 0}, "on_each_pair's_order": {"agree": 1, "disagree": 0}}, "HSE06-D3(BJ) against r²SCAN+rVV10": {"on_each_member's_sign": {"agree": 2, "disagree": 0}, "on_each_pair's_order": {"agree": 1, "disagree": 0}, "mean_difference": 0.195, "mean_absolute_difference_as_percent_of_the_mean_size": 12.7, "mean_absolute_difference_in_changes_between_members_as_percent_of_their_mean_size": 20.6}, "rev-vdW-DF2 against r²SCAN+rVV10": {"on_each_member's_sign": {"agree": 2, "disagree": 0}, "on_each_pair's_order": {"agree": 1, "disagree": 0}, "mean_difference": 0.24, "mean_absolute_difference_as_percent_of_the_mean_size": 15.7, "mean_absolute_difference_in_changes_between_members_as_percent_of_their_mean_size": 5.9}, "ωB97M-V against r²SCAN+rVV10": {"on_each_member's_sign": {"agree": 2, "disagree": 0}, "on_each_pair's_order": {"agree": 1, "disagree": 0}, "mean_difference": 0.06, "mean_absolute_difference_as_percent_of_the_mean_size": 3.9, "mean_absolute_difference_in_changes_between_members_as_percent_of_their_mean_size": 29.4}, "RPBE against r²SCAN+rVV10": {"on_each_member's_sign": {"agree": 2, "disagree": 0}, "on_each_pair's_order": {"agree": 1, "disagree": 0}, "mean_difference": 1.0, "mean_absolute_difference_as_percent_of_the_mean_size": 65.4, "mean_absolute_difference_in_changes_between_members_as_percent_of_their_mean_size": 29.4}}}]}